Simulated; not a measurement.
{"subject": "Segregation of N to the Σ13 (510)[001] symmetric tilt boundary of W (bcc)", "series": ["Guests at the Σ13 (510)[001] symmetric tilt boundary of W (bcc), in which the guest changes", "N at the grain boundaries of W (bcc), in which the boundary changes", "N at the Σ13 (510)[001] symmetric tilt boundary of bcc metals, in which the host changes"], "method": "Plane-wave PAW r²SCAN, at a cutoff of 510 eV, with no spin–orbit coupling, zero-point energy or entropy. The periodic cell has 126 sites and one guest for every 0.77 nm² of the boundary, 9.4 Å from its images. Its size is fixed, and its second boundary, whose atoms are held, is 13.3 Å away. The learned potential PET-MAD proposed forms at the boundary from 62 starts. r²SCAN relaxed 8 of those forms, mostly the likeliest to be lowest. The perfect crystal, in a cell of 128 sites, was searched likewise. The starts had the guest both on sites and in holes, and an atom that it replaces goes to the perfect crystal. A guest beside a vacancy wasn't tried, and a large one may lie lower there. Relaxations ran to 0.015 eV/Å, looser than the program's default, on 6 k-points with a Gaussian smearing of 0.25 eV. Each energy is a single point on 30 k-points, at a smearing of 0.15 eV, with a search for lower electronic states, extrapolated to no smearing. In those the program solves a few k-points and interpolates to the rest, which isn't its default, and the search's trials take a coarser mesh. The other cells' meshes are about as dense. The other methods are such single points on r²SCAN's lowest structures, scaled to their own volume of W: PBEsol (480 eV, lengths × 0.9952) and RPBE (480 eV, lengths × 1.0091). Neighbours are an element's atoms up to 1.25 times as far as its nearest. A segregation energy is a form's energy less that of the guest's lowest form in the perfect crystal, so a negative one means that the boundary binds it. Whether the guest would dissolve or precipitate isn't tested.", "known_errors": "In our tests on 14 cases in metals, twice the area moved the lowest segregation energy by 0.04 eV on average (6% of the mean size, and at most 0.20 eV), and the change in the work of separation by 0.05 eV on average (5% of the mean size, and at most 0.39 eV). Harder searches on other potentials found a form over 0.05 eV lower, in the bulk or at the boundary, in none of 40 random cases, and on the faces in 1 of 40.", "lab_check": "This sort missed its lab check, of segregation energies in metals. Differences between guests' enthalpies in one metal were off by 0.43 eV, or 139% of their measured size. The median of three of our higher-energy boundaries stood for a polycrystal. Ours is the lowest site's energy at 0 K, while a measurement is made hot, and averages over many sites.", "clean_boundary": {"method": "r²SCAN", "crystal": "bcc", "sigma": 13, "disorientation_deg": 22.62, "energy_J_m2": 2.472, "excess_volume_A": 0.27, "work_of_separation_J_m2": 5.96, "roomiest_hole_radius_A": 2.35, "roomiest_hole_radius_in_the_bulk_A": 1.77, "repeat_in_coincidence_cells": 1, "found_by": "A search of 2,259 trials on interatomic potentials, ranked by the learned PET-MAD, varied the grains' slide, the boundary's number of atoms and its repeat, at the crystal's composition. r²SCAN relaxed the lowest candidates, and this is the lowest of those that ended soundly, or the simplest that ties with it."}, "in_the_perfect_crystal": [{"form": "interstitial", "r²SCAN": {"nearest_site_of_the_clean_cell_A": 1.58, "guest_to_neighbours_A": {"W": [1.91, 1.91, 2.21, 2.21, 2.21, 2.21]}, "guest_Voronoi_volume_A3": 9.4, "largest_move_of_the_host_A": 0.33, "guest_Bader_charge_e": -1.66}}, {"form": "in place of W", "r²SCAN": {"site_without_the_guest": {"neighbours": "14 W at a mean 2.92 Å", "Voronoi_volume_A3": 15.9}, "guest_off_that_site_A": 1.36, "guest_to_neighbours_A": {"W": [2.04, 2.14, 2.14, 2.14, 2.14]}, "guest_Voronoi_volume_A3": 13.1, "largest_move_of_the_host_A": 0.23, "guest_Bader_charge_e": -1.5, "above_the_lowest_eV": 0.93}}], "at_the_boundary": [{"form": "interstitial, 0.7 Å from the plane", "such_places_per_nm2": 7.81, "r²SCAN": {"nearest_site_of_the_clean_cell_A": 1.59, "guest_to_neighbours_A": {"W": [1.92, 1.95, 2.16, 2.17, 2.39]}, "guest_Voronoi_volume_A3": 12.3, "largest_move_of_the_host_A": 0.36, "guest_Bader_charge_e": -1.53, "segregation_energy_eV": -2.71}}, {"form": "interstitial, 0.6 Å from the plane", "such_places_per_nm2": 7.81, "r²SCAN": {"nearest_site_of_the_clean_cell_A": 1.69, "guest_to_neighbours_A": {"W": [1.98, 1.98, 2.04, 2.06]}, "guest_Voronoi_volume_A3": 12.2, "largest_move_of_the_host_A": 0.38, "guest_Bader_charge_e": -1.52, "segregation_energy_eV": -2.44}}, {"form": "interstitial, 1.7 Å from the plane", "such_places_per_nm2": 7.81, "r²SCAN": {"nearest_site_of_the_clean_cell_A": 1.7, "guest_to_neighbours_A": {"W": [2.04, 2.07, 2.18, 2.18, 2.19, 2.19]}, "guest_Voronoi_volume_A3": 9.9, "largest_move_of_the_host_A": 0.34, "guest_Bader_charge_e": -1.66, "segregation_energy_eV": -2.38}}, {"form": "interstitial, on the plane", "such_places_per_nm2": 3.91, "r²SCAN": {"nearest_site_of_the_clean_cell_A": 2.08, "guest_to_neighbours_A": {"W": [2.08, 2.21, 2.31, 2.32, 2.45, 2.45]}, "guest_Voronoi_volume_A3": 11.2, "largest_move_of_the_host_A": 0.08, "guest_Bader_charge_e": -1.51, "segregation_energy_eV": -2.25}}, {"form": "interstitial, on the plane", "such_places_per_nm2": 3.91, "r²SCAN": {"nearest_site_of_the_clean_cell_A": 1.84, "guest_to_neighbours_A": {"W": [2.03, 2.05, 2.05, 2.05, 2.05]}, "guest_Voronoi_volume_A3": 10.7, "largest_move_of_the_host_A": 0.19, "guest_Bader_charge_e": -1.55, "segregation_energy_eV": -2.0}}, {"form": "interstitial, on the plane", "such_places_per_nm2": 3.91, "r²SCAN": {"nearest_site_of_the_clean_cell_A": 1.75, "guest_to_neighbours_A": {"W": [2.0, 2.0, 2.04, 2.05]}, "guest_Voronoi_volume_A3": 10.4, "largest_move_of_the_host_A": 0.26, "guest_Bader_charge_e": -1.57, "segregation_energy_eV": -1.66}}], "lowest_form": {"segregation_energy_eV": {"r²SCAN": -2.71, "PBEsol": -2.56, "RPBE": -2.51}, "agreement": "The methods agree on the sign. In r²SCAN, PBEsol and RPBE the boundary binds the guest. They span 0.20 eV, or 7% of the largest."}, "cohesion": {"method": "The cell is parted at the weakest cut that was found for the clean boundary (others may be as weak) by 13 Å of vacuum, with a dipole correction, and relaxed. The change in the work of separation is the guest's energy on the faces less that in its lowest form at the boundary (Rice and Wang's measure), so a positive one strengthens it and a negative one embrittles it. This is ideal brittle parting, with no plasticity, and it matters only as far as the guest gathers there. r²SCAN relaxed 3 of the potential's forms on the faces.", "lab_check": "This sort passed its lab check, of the sign of a guest's effect on cohesion in metals. Most of those measurements are loose, and the size of the change is unchecked.", "doubts": ["Some of these results are doubtful; see the notes after them."], "with_the_guest_in_its_lowest_form_on_or_just_under_either_face": {"form": "added, 0.3 Å beyond the outermost plane of a face", "r²SCAN": {"guest_to_neighbours_A": {"W": [2.16, 2.16, 2.19, 2.21, 2.21]}, "largest_move_of_the_host_A": 0.22, "guest_Bader_charge_e": -1.51, "change_in_work_function_eV": -0.03, "segregation_energy_eV": -4.0}, "change_in_work_of_separation_eV_per_guest": {"r²SCAN": -1.29, "PBEsol": -1.25, "RPBE": -1.22}, "at_this_coverage": {"r²SCAN": {"J_m2": -0.27, "percent_of_the_clean_work": -4.5}}, "agreement": "The methods agree on the sign. In r²SCAN, PBEsol and RPBE it lowers the work of separation of the boundary. They span 0.07 eV, or 5% of the largest."}, "with_the_guest_left_where_that_cut_finds_it": {"form": "added, 0.8 Å beyond the outermost plane of a face", "r²SCAN": {"guest_to_neighbours_A": {"W": [1.94, 1.94, 2.11]}, "largest_move_of_the_host_A": 0.29, "guest_Bader_charge_e": -1.37, "change_in_work_function_eV": 0.21, "segregation_energy_eV": -3.91}, "change_in_work_of_separation_eV_per_guest": {"r²SCAN": -1.19, "PBEsol": -1.04, "RPBE": -1.26}, "at_this_coverage": {"r²SCAN": {"J_m2": -0.25, "percent_of_the_clean_work": -4.2}}, "agreement": "The methods agree on the sign. In r²SCAN, PBEsol and RPBE it lowers the work of this parting, which isn't the easiest. They span 0.22 eV, or 17% of the largest."}, "notes_on_the_results": {"doubts": ["The host's moves on the faces count from a stored cell, which moves by up to 0.3 Å with no guest."]}}, "structure": {"about": "The lowest form at the boundary, relaxed in r²SCAN, in Å, from the guest outwards. The boundary is normal to z.", "cell": [[4.753, 8.079, 0.0], [-4.753, 8.079, 0.0], [0.0, 0.0, 26.636]], "atoms": "N 0.00 0.00 0.00; W 0.00 -1.64 -1.00; W 0.00 1.82 0.68; W -1.54 -0.33 1.48; W 1.55 -0.34 1.48; W 0.00 1.37 -1.95; W 1.60 -0.43 -3.05; W -1.60 -0.43 -3.05; W 0.00 -2.14 2.81; W -3.15 1.55 0.56; W 3.16 1.54 0.56; W 0.00 0.96 3.48; W -3.18 -1.54 -0.74; W 3.18 -1.54 -0.75; W -1.57 -3.31 0.87; W 1.58 -3.31 0.87; W -1.60 3.33 -0.75; W 1.60 3.33 -0.75; W 3.17 1.44 -2.01; W -3.18 1.43 -2.01; W -1.63 2.91 2.32; W 1.63 2.91 2.32; W -1.60 -3.44 -2.43; W 1.60 -3.44 -2.43; W -3.16 -2.13 2.77; W 3.17 -2.13 2.77; W -3.17 0.95 3.49; W 3.18 0.95 3.49; W 0.00 -4.77 -0.76; W 0.00 -2.24 -4.28; W 0.00 4.80 0.87; W 1.56 2.75 -3.73; W -1.57 2.75 -3.72; W -1.58 -0.89 4.66; W 1.59 -0.89 4.66; W 0.00 0.86 -4.95; W 0.00 4.68 -2.39; W 0.00 -5.21 2.27; W 3.18 -2.23 -4.28; W -3.18 -2.23 -4.28; W 0.00 4.11 4.08; W -1.57 -3.97 4.08; W 1.57 -3.97 4.08; W 3.17 0.87 -4.96; W -3.17 0.87 -4.96; W -1.58 2.22 5.32; W 1.59 2.22 5.32; W 1.58 -0.98 -6.16; W -1.59 -0.98 -6.16; W 0.00 -5.32 -3.75; W 0.00 -2.76 5.94; W 0.00 0.34 6.54; W 0.00 4.00 -5.54; W 1.59 -4.08 -5.55; W -1.59 -4.08 -5.55; W -3.17 0.34 6.54; W 3.17 0.34 6.54; W -1.58 2.14 -6.79; W 1.58 2.14 -6.79; W 0.01 7.76 1.52; W 0.00 -5.87 5.32; W 0.00 -2.83 -7.41; W 0.00 3.46 7.19; W 0.00 0.28 -8.02; W -1.58 -1.54 7.79; W 1.59 -1.54 7.79; W 1.59 5.32 5.93; W -1.58 5.32 5.93; W 0.00 7.66 -3.01; W 0.00 7.18 4.66; W 3.17 0.28 -8.02; W -3.17 0.28 -8.02; W -1.58 1.60 8.37; W 1.59 1.60 8.37; W 1.58 -4.62 7.19; W -1.58 -4.62 7.19; W 0.00 -5.94 -6.79; W 1.58 5.25 -7.41; W -1.59 5.25 -7.41; W 0.00 3.40 -8.67; W 0.00 7.10 -6.16; W 1.58 -1.59 -9.27; W -1.58 -1.59 -9.27; W 0.00 -0.31 9.58; W 0.00 -3.40 9.08; W 1.58 -4.68 -8.67; W -1.59 -4.68 -8.67; W -3.17 -0.32 9.58; W 3.17 -0.32 9.58; W 1.58 1.56 -9.85; W -1.58 1.56 -9.85; W 0.00 6.54 7.79; W -1.58 4.68 9.08; W 1.59 4.68 9.08; W 0.00 -6.48 8.37; W 0.00 2.87 10.34; W 0.00 -0.34 -11.06; W 0.00 -3.43 -10.56; W -1.58 -2.22 10.95; W 1.58 -2.23 10.95; W 0.00 6.49 -9.27; W 1.58 1.00 11.29; W -1.58 1.00 11.29; W -3.17 -0.34 -11.06; W 3.17 -0.34 -11.06; W 1.58 4.65 -10.56; W -1.58 4.65 -10.56; W 1.58 -5.21 10.33; W -1.59 -5.21 10.34; W 0.00 -6.52 -9.85; W 0.00 2.86 -11.81; W 0.00 5.85 10.95; W 0.00 -0.83 12.58; W -1.58 -2.22 -12.43; W 1.58 -2.23 -12.43; W 1.58 1.00 -12.77; W -1.58 1.00 -12.77; W 3.17 -0.83 12.58; W -3.17 -0.83 12.58; W 1.58 -5.22 -11.81; W -1.59 -5.22 -11.81; W 0.00 -4.04 12.58; W 1.58 4.03 12.58; W -1.58 4.04 12.58; W 0.00 -7.08 11.29; W 0.00 5.85 -12.43; W 0.00 -7.08 -12.77"}, "run_times": ["relaxations with the learned potential PET-MAD, which propose the guest's sites, 4 runs (126 to 128 atoms): 81 to 168 s each on 16 vCPUs (AMD EPYC, Intel Xeon).", "r²SCAN relaxation, 13 runs (126 to 129 atoms): 126 to 1,280 s each on 8 vCPUs (AMD EPYC, AMD EPYC 9755, Intel Xeon).", "r²SCAN single point, with a search for lower electronic states, in the DFT code, 10 runs (126 to 129 atoms): 486 to 2,072 s each on 16 vCPUs (AMD EPYC, AMD EPYC 9755, Intel Xeon, Intel Xeon Platinum 8488C).", "PBEsol stresses of the perfect crystal, for its lattice, in the DFT code (1 atoms): 4 s on 16 vCPUs (AMD EPYC).", "PBEsol single point, with a search for lower electronic states, in the DFT code, 6 runs (126 to 129 atoms): 17 to 48 s each on one H100.", "PBEsol single point, with a search for lower electronic states, in the DFT code (128 atoms): 142 s on 16 vCPUs (Intel Xeon).", "RPBE stresses of the perfect crystal, for its lattice, in the DFT code (1 atoms): 5 s on 16 vCPUs (AMD EPYC).", "RPBE single point, with a search for lower electronic states, in the DFT code, 7 runs (126 to 129 atoms): 15 to 56 s each on one H100.", "r²SCAN relaxation, 5 runs (126 to 127 atoms): 22 to 38 s each on one H100.", "r²SCAN single point, with a search for lower electronic states, in the DFT code, 4 runs (126 to 127 atoms): 86 to 95 s each on one H100."]}